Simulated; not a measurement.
{"series": "Clusters of 4 atoms on bare α-Al₂O₃(0001)", "what_changes": "the metal", "about": "These values are gathered from the members' own records, and the series may have further members that aren't given here. A pair of members is compared in the methods that have both. The methods disagree on it if two put it in opposite orders, each by more than any stated margin, and it's otherwise too close to tell if one is within that margin. Signs are counted likewise. A percentage is null where the mean size is within the margin. Agreement between methods doesn't show that they're right.", "quantities": [{"quantity": "heaped less flat, for the whole cluster (positive if flat is lower), in eV", "methods_and_checks": ["Slab DFT in our DFT code, on the lowest flat and heaped clusters that a search with learned potentials and DFT found. Each semilocal method relaxed those, and any hybrid's or VASP's values are single points. A positive binding is a gain. One that breaks or much stretches a bond of the slab counts as reacted, and is used only where no other was found, or where most clusters react. A cluster is heaped if an atom sits on top of others, or stands over 1.2 Å above one and clearly further from the slab, so an upright one counts. Any other is called flat, and can be tilted, puckered or even three-dimensional. Either may be a saddle. This method missed our own marks against measurements. In r²SCAN+rVV10, dimers' binding on metals had a median error of 47% (0.09 eV; always guessing the measured median gives 34%), too strong in 6 of 14, with the right sign in 10 of 11 changes over 0.1 eV. Lone atoms' binding, nearly all on metals, had a median error of 26% (0.53 eV; always guessing the measured median gives 15%), too strong in 21 of 26, with the right sign in 48 of 62 changes over 0.1 eV. Whether the flat cluster of six is the lower gave the observed wetting in 50 of 59 pairs, and wrongly said 'wets' in 9 and 'does not wet' in 0, while guessing that metals alone are wetted gets 50. No nitride, silica or passivated face was among these. The search can miss a form's lowest cluster, and the slab, its mesh or a sheet's cell can be too small. A search of twice the effort from another seed, on 25 random pairs whose surface mostly stays intact, ended over 0.1 eV lower for 8 of 129 structures and as much higher for 1 (by at most 1.2 eV, or 11% of that one's binding against free atoms). It found 6 forms that the first hadn't, and missed 3. With a denser mesh (and a metal one layer thicker) or a wider sheet, the binding per atom of 12 clusters of four against free atoms moved by at most 0.09 eV (2%). Heaped less flat moved by at most 0.11 eV (10% of its mean size), but for one case whose new search missed the lowest heap, by 2.0 eV."], "members": [{"member": "Ag", "note": "Its flat form's atoms differ in height by 1.1 Å, so that form isn't a level layer.", "r²SCAN+rVV10": 0.5, "PBEsol": 0.51, "rev-vdW-DF2": 0.38, "HSE06+D3(BJ)": 0.48}, {"member": "Al", "note": "Its flat form's atoms differ in height by 1.8 Å, so that form isn't a level layer.", "r²SCAN+rVV10": -0.46, "PBEsol": -0.57, "rev-vdW-DF2": -0.5, "HSE06+D3(BJ)": -0.61}, {"member": "Au", "note": "Its flat form's atoms differ in height by 1.2 Å, so that form isn't a level layer.", "r²SCAN+rVV10": 0.19, "PBEsol": 0.16, "rev-vdW-DF2": 0.17, "HSE06+D3(BJ)": 0.33}, {"member": "Bi", "note": "Its flat form's atoms differ in height by 1.1 Å, so that form isn't a level layer.", "r²SCAN+rVV10": -0.49, "PBEsol": -0.67, "rev-vdW-DF2": -0.49, "HSE06+D3(BJ)": -0.33}, {"member": "Cu", "note": "Its flat form's atoms differ in height by 1.4 Å, so that form isn't a level layer.", "r²SCAN+rVV10": 0.51, "PBEsol": 0.58, "rev-vdW-DF2": 0.4, "HSE06+D3(BJ)": 0.47}, {"member": "In", "note": "Its flat form's atoms differ in height by 2.0 Å, so that form isn't a level layer.", "r²SCAN+rVV10": 0.63, "PBEsol": 0.55, "rev-vdW-DF2": 0.6, "HSE06+D3(BJ)": 0.55}, {"member": "Ir", "note": "Its flat form's atoms differ in height by 1.3 Å, so that form isn't a level layer. Its own record lists doubts.", "r²SCAN+rVV10": 0.21, "PBEsol": 0.3, "rev-vdW-DF2": 0.15, "HSE06+D3(BJ)": -0.06}, {"member": "Mg", "note": "Its flat form's atoms differ in height by 1.1 Å, so that form isn't a level layer.", "r²SCAN+rVV10": -0.07, "PBEsol": 0.22, "rev-vdW-DF2": 0.09, "HSE06+D3(BJ)": 0.01}, {"member": "Mo", "note": "Its flat form's atoms differ in height by 1.6 Å, so that form isn't a level layer. Its own record lists doubts.", "r²SCAN+rVV10": -0.1, "PBEsol": 0.02, "rev-vdW-DF2": -0.03, "HSE06+D3(BJ)": 0.2}, {"member": "Nb", "note": "Its flat form's atoms differ in height by 1.6 Å, so that form isn't a level layer. Its own record lists doubts.", "r²SCAN+rVV10": 0.97, "PBEsol": 0.86, "rev-vdW-DF2": 0.82, "HSE06+D3(BJ)": 1.24}, {"member": "Ni", "note": "Its flat form's atoms differ in height by 1.4 Å, so that form isn't a level layer. Its own record lists doubts.", "r²SCAN+rVV10": 0.44, "PBEsol": 0.35, "rev-vdW-DF2": 0.27, "HSE06+D3(BJ)": 0.9}, {"member": "Pd", "note": "Its flat form's atoms differ in height by 1.4 Å, so that form isn't a level layer. Its own record lists doubts.", "r²SCAN+rVV10": 0.28, "PBEsol": 0.48, "rev-vdW-DF2": 0.44, "HSE06+D3(BJ)": 0.26}, {"member": "Pt", "note": "Its flat form's atoms differ in height by 1.3 Å, so that form isn't a level layer. Its own record lists doubts.", "r²SCAN+rVV10": 0.43, "PBEsol": 0.6, "rev-vdW-DF2": 0.56, "HSE06+D3(BJ)": 0.49}, {"member": "Re", "note": "Its flat form's atoms differ in height by 1.5 Å, so that form isn't a level layer. Its own record lists doubts.", "r²SCAN+rVV10": 0.38, "PBEsol": -0.16, "rev-vdW-DF2": -0.28, "HSE06+D3(BJ)": 0.36}, {"member": "Rh", "note": "Its flat form's atoms differ in height by 1.4 Å, so that form isn't a level layer.", "r²SCAN+rVV10": 0.32, "PBEsol": 0.61, "rev-vdW-DF2": 0.51, "HSE06+D3(BJ)": 0.32}, {"member": "Ru", "note": "Its flat form's atoms differ in height by 1.4 Å, so that form isn't a level layer. Its own record lists doubts.", "r²SCAN+rVV10": 0.62, "PBEsol": 1.15, "rev-vdW-DF2": 0.98, "HSE06+D3(BJ)": 0.96}, {"member": "Sb", "note": "Its flat form's atoms differ in height by 1.1 Å, so that form isn't a level layer.", "r²SCAN+rVV10": -0.41, "PBEsol": -0.49, "rev-vdW-DF2": -0.38, "HSE06+D3(BJ)": -0.19}, {"member": "Sn", "note": "Its flat form's atoms differ in height by 1.4 Å, so that form isn't a level layer. Its own record lists doubts.", "r²SCAN+rVV10": 0.53, "PBEsol": 0.55, "rev-vdW-DF2": 0.49, "HSE06+D3(BJ)": 0.53}, {"member": "Ta", "note": "Its flat form's atoms differ in height by 1.6 Å, so that form isn't a level layer.", "r²SCAN+rVV10": 0.61, "PBEsol": 0.61, "rev-vdW-DF2": 0.56, "HSE06+D3(BJ)": 0.57}, {"member": "W", "note": "Its flat form's atoms differ in height by 1.6 Å, so that form isn't a level layer. Its own record lists doubts.", "r²SCAN+rVV10": -0.37, "PBEsol": -0.55, "rev-vdW-DF2": -0.52, "HSE06+D3(BJ)": -0.27}, {"member": "Zn", "note": "Its flat form's atoms differ in height by 1.2 Å, so that form isn't a level layer. Its own record lists doubts.", "r²SCAN+rVV10": -0.07, "PBEsol": -0.16, "rev-vdW-DF2": -0.23, "HSE06+D3(BJ)": -0.16}], "agreement": {"margin": 0.05, "all methods": {"on_each_member's_sign": {"agree": 17, "disagree": 4}, "on_each_pair's_order": {"agree": 151, "disagree": 30, "too_close_to_tell": 29}}, "PBEsol against r²SCAN+rVV10": {"on_each_member's_sign": {"agree": 18, "disagree": 2, "too_close_to_tell": 1}, "on_each_pair's_order": {"agree": 165, "disagree": 14, "too_close_to_tell": 31}, "mean_difference": 0.0143, "mean_absolute_difference_as_percent_of_the_mean_size": 38.2, "mean_absolute_difference_in_changes_between_members_as_percent_of_their_mean_size": 50.2}, "rev-vdW-DF2 against r²SCAN+rVV10": {"on_each_member's_sign": {"agree": 18, "disagree": 2, "too_close_to_tell": 1}, "on_each_pair's_order": {"agree": 169, "disagree": 15, "too_close_to_tell": 26}, "mean_difference": -0.0314, "mean_absolute_difference_as_percent_of_the_mean_size": 33.3, "mean_absolute_difference_in_changes_between_members_as_percent_of_their_mean_size": 43.4}, "HSE06+D3(BJ) against r²SCAN+rVV10": {"on_each_member's_sign": {"agree": 18, "disagree": 2, "too_close_to_tell": 1}, "on_each_pair's_order": {"agree": 177, "disagree": 8, "too_close_to_tell": 25}, "mean_difference": 0.0667, "mean_absolute_difference_as_percent_of_the_mean_size": 33.3, "mean_absolute_difference_in_changes_between_members_as_percent_of_their_mean_size": 42.4}}}, {"quantity": "binding per atom, against lone adatoms, in eV", "methods_and_checks": ["Slab DFT in our DFT code, on the lowest flat and heaped clusters that a search with learned potentials and DFT found. Each semilocal method relaxed those, and any hybrid's or VASP's values are single points. A positive binding is a gain. One that breaks or much stretches a bond of the slab counts as reacted, and is used only where no other was found, or where most clusters react. A cluster is heaped if an atom sits on top of others, or stands over 1.2 Å above one and clearly further from the slab, so an upright one counts. Any other is called flat, and can be tilted, puckered or even three-dimensional. Either may be a saddle. This method missed our own marks against measurements. In r²SCAN+rVV10, dimers' binding on metals had a median error of 47% (0.09 eV; always guessing the measured median gives 34%), too strong in 6 of 14, with the right sign in 10 of 11 changes over 0.1 eV. Lone atoms' binding, nearly all on metals, had a median error of 26% (0.53 eV; always guessing the measured median gives 15%), too strong in 21 of 26, with the right sign in 48 of 62 changes over 0.1 eV. Whether the flat cluster of six is the lower gave the observed wetting in 50 of 59 pairs, and wrongly said 'wets' in 9 and 'does not wet' in 0, while guessing that metals alone are wetted gets 50. No nitride, silica or passivated face was among these. The search can miss a form's lowest cluster, and the slab, its mesh or a sheet's cell can be too small. A search of twice the effort from another seed, on 25 random pairs whose surface mostly stays intact, ended over 0.1 eV lower for 8 of 129 structures and as much higher for 1 (by at most 1.2 eV, or 11% of that one's binding against free atoms). It found 6 forms that the first hadn't, and missed 3. With a denser mesh (and a metal one layer thicker) or a wider sheet, the binding per atom of 12 clusters of four against free atoms moved by at most 0.09 eV (2%). Heaped less flat moved by at most 0.11 eV (10% of its mean size), but for one case whose new search missed the lowest heap, by 2.0 eV."], "members": [{"member": "Ag", "note": "Its flat form's atoms differ in height by 1.1 Å, so that form isn't a level layer.", "r²SCAN+rVV10": 1.17, "PBEsol": 1.31, "rev-vdW-DF2": 1.16, "HSE06+D3(BJ)": 1.19}, {"member": "Al", "note": "Its flat form's atoms differ in height by 1.8 Å, so that form isn't a level layer.", "r²SCAN+rVV10": 0.29, "PBEsol": 0.45, "rev-vdW-DF2": 0.3, "HSE06+D3(BJ)": 0.47}, {"member": "Au", "note": "Its flat form's atoms differ in height by 1.2 Å, so that form isn't a level layer.", "r²SCAN+rVV10": 1.32, "PBEsol": 1.46, "rev-vdW-DF2": 1.27, "HSE06+D3(BJ)": 1.38}, {"member": "Bi", "note": "Its flat form's atoms differ in height by 1.1 Å, so that form isn't a level layer.", "r²SCAN+rVV10": 1.39, "PBEsol": 1.63, "rev-vdW-DF2": 1.42, "HSE06+D3(BJ)": 1.47}, {"member": "Cu", "note": "Its flat form's atoms differ in height by 1.4 Å, so that form isn't a level layer.", "r²SCAN+rVV10": 1.24, "PBEsol": 1.41, "rev-vdW-DF2": 1.26, "HSE06+D3(BJ)": 1.21}, {"member": "In", "note": "Its flat form's atoms differ in height by 2.0 Å, so that form isn't a level layer.", "r²SCAN+rVV10": 0.43, "PBEsol": 0.58, "rev-vdW-DF2": 0.45, "HSE06+D3(BJ)": 0.5}, {"member": "Ir", "note": "Its flat form's atoms differ in height by 1.3 Å, so that form isn't a level layer. Its own record lists doubts.", "r²SCAN+rVV10": 2.39, "PBEsol": 2.78, "rev-vdW-DF2": 2.5, "HSE06+D3(BJ)": 2.12}, {"member": "Mg", "note": "Its flat form's atoms differ in height by 1.1 Å, so that form isn't a level layer.", "r²SCAN+rVV10": 0.11, "PBEsol": 0.33, "rev-vdW-DF2": 0.2, "HSE06+D3(BJ)": 0.26}, {"member": "Mo", "note": "Its flat form's atoms differ in height by 1.6 Å, so that form isn't a level layer. Its own record lists doubts.", "r²SCAN+rVV10": 2.06, "PBEsol": 2.81, "rev-vdW-DF2": 2.62, "HSE06+D3(BJ)": 1.91}, {"member": "Nb", "note": "Its flat form's atoms differ in height by 1.6 Å, so that form isn't a level layer. Its own record lists doubts.", "r²SCAN+rVV10": 1.47, "PBEsol": 1.96, "rev-vdW-DF2": 1.78, "HSE06+D3(BJ)": 1.48}, {"member": "Ni", "note": "Its flat form's atoms differ in height by 1.4 Å, so that form isn't a level layer. Its own record lists doubts.", "r²SCAN+rVV10": 1.06, "PBEsol": 1.57, "rev-vdW-DF2": 1.4, "HSE06+D3(BJ)": 0.78}, {"member": "Pd", "note": "Its flat form's atoms differ in height by 1.4 Å, so that form isn't a level layer. Its own record lists doubts.", "r²SCAN+rVV10": 0.95, "PBEsol": 1.08, "rev-vdW-DF2": 0.91, "HSE06+D3(BJ)": 0.65}, {"member": "Pt", "note": "Its flat form's atoms differ in height by 1.3 Å, so that form isn't a level layer. Its own record lists doubts.", "r²SCAN+rVV10": 1.68, "PBEsol": 1.84, "rev-vdW-DF2": 1.63, "HSE06+D3(BJ)": 1.49}, {"member": "Re", "note": "Its flat form's atoms differ in height by 1.5 Å, so that form isn't a level layer. Its own record lists doubts.", "r²SCAN+rVV10": 2.85, "PBEsol": 3.78, "rev-vdW-DF2": 3.52, "HSE06+D3(BJ)": 2.49}, {"member": "Rh", "note": "Its flat form's atoms differ in height by 1.4 Å, so that form isn't a level layer.", "r²SCAN+rVV10": 1.39, "PBEsol": 1.74, "rev-vdW-DF2": 1.53, "HSE06+D3(BJ)": 1.06}, {"member": "Ru", "note": "Its flat form's atoms differ in height by 1.4 Å, so that form isn't a level layer. Its own record lists doubts.", "r²SCAN+rVV10": 2.06, "PBEsol": 2.53, "rev-vdW-DF2": 2.28, "HSE06+D3(BJ)": 1.76}, {"member": "Sb", "note": "Its flat form's atoms differ in height by 1.1 Å, so that form isn't a level layer.", "r²SCAN+rVV10": 1.42, "PBEsol": 1.62, "rev-vdW-DF2": 1.43, "HSE06+D3(BJ)": 1.49}, {"member": "Sn", "note": "Its flat form's atoms differ in height by 1.4 Å, so that form isn't a level layer. Its own record lists doubts.", "r²SCAN+rVV10": 1.09, "PBEsol": 1.11, "rev-vdW-DF2": 0.95, "HSE06+D3(BJ)": 1.14}, {"member": "Ta", "note": "Its flat form's atoms differ in height by 1.6 Å, so that form isn't a level layer.", "r²SCAN+rVV10": 1.91, "PBEsol": 2.23, "rev-vdW-DF2": 2.04, "HSE06+D3(BJ)": 1.89}, {"member": "Ti", "note": "Its flat form's atoms differ in height by 1.7 Å, so that form isn't a level layer.", "r²SCAN+rVV10": 0.55, "PBEsol": 0.99, "rev-vdW-DF2": 0.82, "HSE06+D3(BJ)": 0.4}, {"member": "W", "note": "Its flat form's atoms differ in height by 1.6 Å, so that form isn't a level layer. Its own record lists doubts.", "r²SCAN+rVV10": 2.74, "PBEsol": 3.31, "rev-vdW-DF2": 3.12, "HSE06+D3(BJ)": 2.62}, {"member": "Zn", "note": "Its flat form's atoms differ in height by 1.2 Å, so that form isn't a level layer. Its own record lists doubts.", "r²SCAN+rVV10": 0.48, "PBEsol": 0.46, "rev-vdW-DF2": 0.19, "HSE06+D3(BJ)": 0.41}], "agreement": {"margin": 0.04, "all methods": {"on_each_member's_sign": {"agree": 22, "disagree": 0}, "on_each_pair's_order": {"agree": 198, "disagree": 18, "too_close_to_tell": 15}}, "PBEsol against r²SCAN+rVV10": {"on_each_member's_sign": {"agree": 22, "disagree": 0}, "on_each_pair's_order": {"agree": 218, "disagree": 5, "too_close_to_tell": 8}, "mean_difference": 0.315, "mean_absolute_difference_as_percent_of_the_mean_size": 23.2, "mean_absolute_difference_in_changes_between_members_as_percent_of_their_mean_size": 30.0}, "rev-vdW-DF2 against r²SCAN+rVV10": {"on_each_member's_sign": {"agree": 22, "disagree": 0}, "on_each_pair's_order": {"agree": 214, "disagree": 7, "too_close_to_tell": 10}, "mean_difference": 0.124, "mean_absolute_difference_as_percent_of_the_mean_size": 12.9, "mean_absolute_difference_in_changes_between_members_as_percent_of_their_mean_size": 28.8}, "HSE06+D3(BJ) against r²SCAN+rVV10": {"on_each_member's_sign": {"agree": 22, "disagree": 0}, "on_each_pair's_order": {"agree": 207, "disagree": 10, "too_close_to_tell": 14}, "mean_difference": -0.0855, "mean_absolute_difference_as_percent_of_the_mean_size": 10.8, "mean_absolute_difference_in_changes_between_members_as_percent_of_their_mean_size": 22.4}}}, {"quantity": "energy per atom over the bulk metal, in eV", "methods_and_checks": ["Slab DFT in our DFT code, on the lowest flat and heaped clusters that a search with learned potentials and DFT found. Each semilocal method relaxed those, and any hybrid's or VASP's values are single points. A positive binding is a gain. One that breaks or much stretches a bond of the slab counts as reacted, and is used only where no other was found, or where most clusters react. A cluster is heaped if an atom sits on top of others, or stands over 1.2 Å above one and clearly further from the slab, so an upright one counts. Any other is called flat, and can be tilted, puckered or even three-dimensional. Either may be a saddle. This method missed our own marks against measurements. In r²SCAN+rVV10, dimers' binding on metals had a median error of 47% (0.09 eV; always guessing the measured median gives 34%), too strong in 6 of 14, with the right sign in 10 of 11 changes over 0.1 eV. Lone atoms' binding, nearly all on metals, had a median error of 26% (0.53 eV; always guessing the measured median gives 15%), too strong in 21 of 26, with the right sign in 48 of 62 changes over 0.1 eV. Whether the flat cluster of six is the lower gave the observed wetting in 50 of 59 pairs, and wrongly said 'wets' in 9 and 'does not wet' in 0, while guessing that metals alone are wetted gets 50. No nitride, silica or passivated face was among these. The search can miss a form's lowest cluster, and the slab, its mesh or a sheet's cell can be too small. A search of twice the effort from another seed, on 25 random pairs whose surface mostly stays intact, ended over 0.1 eV lower for 8 of 129 structures and as much higher for 1 (by at most 1.2 eV, or 11% of that one's binding against free atoms). It found 6 forms that the first hadn't, and missed 3. With a denser mesh (and a metal one layer thicker) or a wider sheet, the binding per atom of 12 clusters of four against free atoms moved by at most 0.09 eV (2%). Heaped less flat moved by at most 0.11 eV (10% of its mean size), but for one case whose new search missed the lowest heap, by 2.0 eV."], "members": [{"member": "Ag", "note": "Its flat form's atoms differ in height by 1.1 Å, so that form isn't a level layer.", "r²SCAN+rVV10": 1.12, "PBEsol": 1.1, "rev-vdW-DF2": 0.95}, {"member": "Al", "note": "Its flat form's atoms differ in height by 1.8 Å, so that form isn't a level layer.", "r²SCAN+rVV10": 0.56, "PBEsol": 0.62, "rev-vdW-DF2": 0.42}, {"member": "Au", "note": "Its flat form's atoms differ in height by 1.2 Å, so that form isn't a level layer.", "r²SCAN+rVV10": 1.28, "PBEsol": 1.26, "rev-vdW-DF2": 1.08}, {"member": "Cu", "note": "Its flat form's atoms differ in height by 1.4 Å, so that form isn't a level layer.", "r²SCAN+rVV10": 1.49, "PBEsol": 1.47, "rev-vdW-DF2": 1.27}, {"member": "Ir", "note": "Its flat form's atoms differ in height by 1.3 Å, so that form isn't a level layer. Its own record lists doubts.", "r²SCAN+rVV10": 2.98, "PBEsol": 3.08, "rev-vdW-DF2": 2.86}, {"member": "Mg", "note": "Its flat form's atoms differ in height by 1.1 Å, so that form isn't a level layer.", "r²SCAN+rVV10": 0.01, "PBEsol": 0.09, "rev-vdW-DF2": -0.06}, {"member": "Mo", "note": "Its flat form's atoms differ in height by 1.6 Å, so that form isn't a level layer. Its own record lists doubts.", "r²SCAN+rVV10": 2.65, "PBEsol": 2.72, "rev-vdW-DF2": 2.56}, {"member": "Nb", "note": "Its flat form's atoms differ in height by 1.6 Å, so that form isn't a level layer. Its own record lists doubts.", "r²SCAN+rVV10": 2.11, "PBEsol": 2.25, "rev-vdW-DF2": 2.11}, {"member": "Ni", "note": "Its flat form's atoms differ in height by 1.4 Å, so that form isn't a level layer. Its own record lists doubts.", "r²SCAN+rVV10": 1.75, "PBEsol": 1.91, "rev-vdW-DF2": 1.71}, {"member": "Pd", "note": "Its flat form's atoms differ in height by 1.4 Å, so that form isn't a level layer. Its own record lists doubts.", "r²SCAN+rVV10": 1.65, "PBEsol": 1.66, "rev-vdW-DF2": 1.5}, {"member": "Pt", "note": "Its flat form's atoms differ in height by 1.3 Å, so that form isn't a level layer. Its own record lists doubts.", "r²SCAN+rVV10": 1.98, "PBEsol": 2.04, "rev-vdW-DF2": 1.84}, {"member": "Re", "note": "Its flat form's atoms differ in height by 1.5 Å, so that form isn't a level layer. Its own record lists doubts.", "r²SCAN+rVV10": 3.41, "PBEsol": 3.52, "rev-vdW-DF2": 3.26}, {"member": "Rh", "note": "Its flat form's atoms differ in height by 1.4 Å, so that form isn't a level layer.", "r²SCAN+rVV10": 2.29, "PBEsol": 2.47, "rev-vdW-DF2": 2.28}, {"member": "Ru", "note": "Its flat form's atoms differ in height by 1.4 Å, so that form isn't a level layer. Its own record lists doubts.", "r²SCAN+rVV10": 2.76, "PBEsol": 3.03, "rev-vdW-DF2": 2.84}, {"member": "Ta", "note": "Its flat form's atoms differ in height by 1.6 Å, so that form isn't a level layer.", "r²SCAN+rVV10": 2.59, "PBEsol": 2.65, "rev-vdW-DF2": 2.47}, {"member": "Ti", "note": "Its flat form's atoms differ in height by 1.7 Å, so that form isn't a level layer.", "r²SCAN+rVV10": 0.96, "PBEsol": 1.22, "rev-vdW-DF2": 1.07}, {"member": "W", "note": "Its flat form's atoms differ in height by 1.6 Å, so that form isn't a level layer. Its own record lists doubts.", "r²SCAN+rVV10": 3.36, "PBEsol": 3.29, "rev-vdW-DF2": 3.09}, {"member": "Zn", "note": "Its flat form's atoms differ in height by 1.2 Å, so that form isn't a level layer. Its own record lists doubts.", "r²SCAN+rVV10": 0.83, "PBEsol": 0.83, "rev-vdW-DF2": 0.61}], "agreement": {"margin": 0.04, "all methods": {"on_each_member's_sign": {"agree": 17, "disagree": 1}, "on_each_pair's_order": {"agree": 150, "disagree": 1, "too_close_to_tell": 2}}, "PBEsol against r²SCAN+rVV10": {"on_each_member's_sign": {"agree": 17, "disagree": 0, "too_close_to_tell": 1}, "on_each_pair's_order": {"agree": 151, "disagree": 1, "too_close_to_tell": 1}, "mean_difference": 0.0794, "mean_absolute_difference_as_percent_of_the_mean_size": 5.0, "mean_absolute_difference_in_changes_between_members_as_percent_of_their_mean_size": 9.5}, "rev-vdW-DF2 against r²SCAN+rVV10": {"on_each_member's_sign": {"agree": 17, "disagree": 0, "too_close_to_tell": 1}, "on_each_pair's_order": {"agree": 150, "disagree": 1, "too_close_to_tell": 2}, "mean_difference": -0.107, "mean_absolute_difference_as_percent_of_the_mean_size": 6.8, "mean_absolute_difference_in_changes_between_members_as_percent_of_their_mean_size": 10.2}}}]}